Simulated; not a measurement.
{"formula": "Ba2MgReN4", "space_group": "P2_1/m", "property": "orbital make-up of the electronic states", "method": {"name": "r²SCAN, with Löwdin's projections of the states", "program": "our DFT code", "known_error": "In our tests on 61 crystals, our DFT code and VASP agreed within 0.05 eV on a centre and 1 point on a share nine times in ten, but another choice of orbitals often changes a share by 10 to 60% of itself, and typically moves a centre by 0.1 eV, or by 0.3 for an early metal's d and 0.7 for a metal's p."}, "notes": ["Our DFT code projects the states on free atoms' orbitals, made orthogonal by Löwdin's method, and our own script averages over energy, so counts and shares are approximate.", "A shell's centre is the mean energy of the middle 80% of its filled states, over all its element's atoms, and its marks are the means around their 10% and 90% points. Its count includes its share of the bonds, so a formally empty shell has one too.", "What a shell has below the lowest energy that is counted, as in the 2s bands of N, O and F, is left out, so its count can be short.", "Energies are from the Fermi level, and states are counted down to −12 eV, or −17 for Ba 5p. A shell may have gaps between its marks, so its centre is a mean and needn't be a level. Weight in a distant band can pull a mark far out, and the centre too.", "Densities of states are of both spins, and are converged to about 5%, except beside narrow peaks and in dips. Those at the Fermi level are averaged over about 0.1 eV, so beside a steep edge they take in its tail.", "The rest of the states lies in shells that aren't named, such as most elements' outer s, or in no orbital, as between the atoms. Most metals' empty p shells aren't projected on, so their neighbours' counts and shares take in part of that weight.", "The empty d shell of Ba is projected on for the shares, and not for the counts.", "The d shell of Ba is wide enough to take in part of the neighbours' states, so its weight at the Fermi level can be too high.", "These states are calculated without spin–orbit coupling, which would split Ba 5p and Re 5d."], "values": {"filled_shells": {"Ba 5p": {"electrons_per_atom": 5.8, "centre_eV": -14.37, "lower_mark_eV": -15.4, "upper_mark_eV": -13.4}, "Re 5d": {"electrons_per_atom": 4.4, "centre_eV": -6.58, "lower_mark_eV": -7.3, "upper_mark_eV": -4.0}, "N 2p": {"electrons_per_atom": 4.4, "centre_eV": -4.93, "lower_mark_eV": -7.0, "upper_mark_eV": -3.4}}, "states_at_the_fermi_level_per_eV_per_atom": 0.45, "mean_states_per_eV_per_atom_in_ranges_from_the_fermi_level": {"−1.5 to 0 eV": 0.085, "−0.3 to 0 eV": 0.23, "0 to 0.3 eV": 0.76, "0 to 1.5 eV": 0.58}, "shares_at_the_fermi_level_percent": {"Re 5d": 33, "Ba 5d": 31, "N 2p": 25, "the rest": 12}, "states_at_the_fermi_level_per_eV_per_atom_of_its_element": {"Ba 5d": 0.55, "Re 5d": 1.17, "N 2p": 0.22}}, "structure": {"cell": {"a": 6.601, "b": 6.109, "c": 7.017, "beta": 105.44}, "sites": [["Ba", "2e", 0.2085, 0.25, 0.4268], ["Ba", "2e", 0.221, 0.25, 0.9304], ["Mg", "2e", 0.6785, 0.25, 0.2957], ["Re", "2e", 0.694, 0.25, 0.7961], ["N", "2e", 0.8484, 0.25, 0.0625], ["N", "2e", 0.8533, 0.25, 0.6103], ["N", "4f", 0.4702, 0.5061, 0.2467]], "relaxed_in": "r²SCAN", "starting_structure": "a guess, made by putting other elements into another crystal's structure, and relaxing or resizing it with learned potentials"}, "ground_state": {"method": "r²SCAN", "program": "our DFT code", "energy_above_hull_meV_per_atom": 30, "magnetic_order": "none"}, "notes_on_the_results": {"notes": ["Within 1.5 eV of the Fermi level the density of states, per eV and atom and averaged over about 0.1 eV, is highest (0.81) at +0.15 eV. Unaveraged, it is under 0.002, as in a gap or a very light band, from about −3.08 to −1.18 eV."]}, "run_times": {"this_property": ["Our DFT code, r²SCAN single point with density of states, 2 runs (16 atoms, 6×6×6 k-mesh, 1,210-point k-mesh for the density of states): 73 to 75 s each on 16 vCPUs (Intel Xeon).", "Of these, the runs added for the analysis of the shells (methods run: r²SCAN) used 20 vCPU-minutes.", "Of these, the runs added for the analysis of the Fermi level (methods run: r²SCAN) used 19 vCPU-minutes.", "A calculation may also rest on runs that weren't added for it."]}}